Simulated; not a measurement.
{"property": "how strain changes a point defect's energies", "host": "zinc-blende GaAs", "formula": "GaAs", "defect": "Ge on a site of As", "symbol": "Ge_As", "method": "Plane-wave PAW DFT, in a supercell of 256 sites with one k-point away from Γ, Gaussian smearing of 0.01 eV and no symmetry, at 0 K and without vibrations, dispersion or spin–orbit coupling. Each charge starts from its own lowest site, structure and spin, which a search of many sites, rebonded shapes and random moves had found in r²SCAN and HSE06, without strain. HSE06 relaxed the atoms to 0.005 eV/Å without strain, and to 0.01 at each strain of the series. DD-r²SCAN and r²SCAN each moved the atoms again, without strain. Each method has its own lattice and elastic constants, and its cutoff's middle is 390 eV in HSE06, 450 eV in DD-r²SCAN and 450 eV in r²SCAN. DD-r²SCAN is a dielectric-dependent global hybrid on r²SCAN, whose 8.6% of exact exchange is the inverse of r²SCAN's optical permittivity. G₀W₀ gives only the slope of the host's gap, on r²SCAN's orbitals and lattice and among 6×6×6 k-points, and warned that its gap or screening isn't converged. Each relaxed cell was searched for lower electronic states. A strained one starts from the unstrained structure and magnetic order, so another form may come lower under strain. Dipoles come from the stress less the perfect supercell's, averaged over the defect's own symmetry. Charged formation energies have Kumagai and Oba's correction, with r²SCAN's static permittivity and its slope in the strain. Their dipoles take the band edge's own slope, in place of the program's estimated offset.", "known_error": "Against measurements, and as a share of their mean size, HSE06 missed the volumes of 12 dopants in Si, Ge, GaAs and diamond by 20% on average, the pressure shifts of 16 levels in Si, Ge, GaAs and InP by 19%, and the traceless dipoles of 6 defects in Si and diamond by 26%, with every clear sign right. Most of those levels' shifts are largely the band's own. No other host was checked, and so no oxide or nitride.", "definitions": "Strain and stress are positive in tension. The conventional cell's a lies along x and its b in the plane of x and y, and tensors are listed as xx, yy, zz, yz, xz and xy. The elastic dipole is minus the formation energy's slope in the strain, with the atoms' chemical potentials fixed. The relaxation volume is that energy's slope in the pressure, where 1 Å³ is 6.24 meV/GPa. It's the crystal's change of volume at a fixed number of sites. An atom's listed neighbours are only its nearest, and may leave out bonds that are over about a tenth longer. A charged defect's values depend on where its electrons go, and have the Fermi level tied to the valence band's top unless they name the conduction band. Where a strain splits either edge, dipoles and slopes take its mean, while the series takes the highest valence state and the lowest conduction one. Under biaxial strain the crystal is a film on the named plane with a free face, and under uniaxial stress a bar along the named direction with free sides, both by linear elasticity.", "notes": [], "host_crystal": {"space_group": "F-43m", "a_b_c_Å": {"HSE06": [5.684, 5.684, 5.684], "DD-r²SCAN": [5.658, 5.658, 5.658], "r²SCAN": [5.668, 5.668, 5.668]}, "volume_per_atom_Å3": {"HSE06": 22.95, "DD-r²SCAN": 22.64, "r²SCAN": 22.76}, "bulk_modulus_GPa": {"HSE06": 72, "DD-r²SCAN": 75, "r²SCAN": 72}, "elastic_constants_in_HSE06_GPa": {"C11": 117, "C12": 50, "C44": 60}, "band_gap_eV": {"HSE06": 1.28, "DD-r²SCAN": 1.4, "r²SCAN": 0.96}, "gap_under_pressure_meV_per_GPa": {"HSE06": 117.0, "DD-r²SCAN": 113.9, "r²SCAN": 110.7, "G₀W₀": 123.9}, "dipole_to_add_per_unit_charge_for_the_conduction_band_in_HSE06_eV": [8.4, 8.4, 8.4, 0.0, 0.0, 0.0]}, "states": [{"charge": -1, "net_spin_μB": 0, "structure_in_HSE06": {"point_group_within_0.04_Å": "-43m", "in_words": "One Ge has 4 Ga at 2.41 Å, and lies on a site of As, which in the perfect crystal has 4 neighbours at a mean 2.46 Å.", "nearest_atoms_Å": ["Ge 0.00 0.00 0.00", "Ga 1.39 -1.39 -1.39", "Ga -1.39 1.39 -1.39", "Ga -1.39 -1.39 1.39", "Ga 1.39 1.39 1.39"]}, "Bader_charges_and_volumes_in_HSE06": "Ge -0.45 e and 26.0 Å³; the perfect host's As -0.82 e and 29.4 Å³; the perfect host's Ga +0.82 e and 16.5 Å³", "elastic_dipole_eV": {"HSE06": [0.8, 0.8, 0.8, 0.0, 0.0, 0.0], "DD-r²SCAN": [0.7, 0.7, 0.7, 0.0, 0.0, 0.0], "r²SCAN": [0.6, 0.6, 0.6, 0.0, 0.0, 0.0]}, "relaxation_volume_Å3": {"HSE06": 1.8, "DD-r²SCAN": 1.5, "r²SCAN": 1.2}, "relaxation_volume_with_the_Fermi_level_at_the_conduction_band_Å3": {"HSE06": -17.0, "DD-r²SCAN": -16.8, "r²SCAN": -16.5}, "slopes_of_the_formation_energy": {"meV_per_%_of_biaxial_strain": {"(0 0 1)": {"HSE06": -9, "DD-r²SCAN": -8, "r²SCAN": -6}}, "meV_per_%_of_strain_under_uniaxial_stress": {"[1 1 0]": {"HSE06": -4, "DD-r²SCAN": -4, "r²SCAN": -3}}}}], "agreement_of_the_methods": "Each of the defect's volumes and slopes has 3 methods. Of the 3 that aren't close to zero, they agree on every sign, and their range is a median 30% of the largest size.", "series_in_HSE06": {"hydrostatic_pressure": {"volume_change_%": [-1.5, 0.0, 1.5], "pressure_GPa": [1.12, 0.0, -1.04], "band_gap_eV": [1.413, 1.285, 1.158], "charge_-1": {"change_in_formation_energy_meV": [12, 0, -13], "mean_distance_from_Ge_to_its_4_nearest_Ga_Å": [2.398, 2.41, 2.423]}}, "biaxial_strain_on_(0 0 1)": {"strain_%": [-2.0, -1.0, 0.0, 1.0, 2.0], "stress_GPa": [-2.67, -1.29, 0.0, 1.2, 2.32], "volume_change_per_unit_strain": 1.15, "band_gap_eV": [1.392, 1.342, 1.285, 1.114, 0.947], "rise_of_the_valence_top_beyond_its_mean_slope_meV": [82, 39, 0, 72, 141], "what_spin–orbit_coupling_would_add_to_that_rise_meV": [1, 1, 0, -29, -48], "charge_-1": {"change_in_formation_energy_meV": [-64, -30, 0, -82, -160], "mean_distance_from_Ge_to_its_4_nearest_Ga_Å": [2.393, 2.402, 2.41, 2.419, 2.428]}}, "uniaxial_stress_along_[1 1 0]": {"strain_%": [-1.0, 0.0, 1.0], "stress_GPa": [-1.25, 0.0, 1.19], "volume_change_per_unit_strain": 0.56, "band_gap_eV": [1.27, 1.285, 1.2], "rise_of_the_valence_top_beyond_its_mean_slope_meV": [59, 0, 34], "what_spin–orbit_coupling_would_add_to_that_rise_meV": [-24, 0, -7], "charge_-1": {"change_in_formation_energy_meV": [-55, 0, -39], "mean_distance_from_Ge_to_its_4_nearest_Ga_Å": [2.406, 2.41, 2.415]}}}, "run_times": ["HSE06 relaxation and search for lower states of the perfect supercell, in the DFT code (256 atoms): 90 s on one H200.", "HSE06 relaxation and search for lower states, in the DFT code (256 atoms): 82 s on one H200.", "HSE06 relaxations and searches for lower states under strain of the perfect supercell, in the DFT code, 3 runs (256 atoms): 169 to 311 s each on one H200.", "HSE06 relaxations and searches for lower states under strain, in the DFT code (256 atoms): 572 s on one H200.", "DD-r²SCAN relaxation and search for lower states of the perfect supercell, in the DFT code (256 atoms): 122 s on one H200.", "DD-r²SCAN relaxation and search for lower states, in the DFT code (256 atoms): 101 s on one H200.", "r²SCAN relaxation and search for lower states of the perfect supercell, in the DFT code (256 atoms): 281 s on 32 vCPUs (AMD EPYC).", "r²SCAN relaxation and search for lower states, in the DFT code (256 atoms): 627 s on 32 vCPUs (Intel Xeon)."]}